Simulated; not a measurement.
{"formula": "Hf5Ir2In4", "space_group": "Pbam", "property": "Bader charges", "method": {"name": "r²SCAN, with Bader's analysis of the density", "program": "our DFT code", "known_error": "In our tests on over 100 crystals, our DFT code's and VASP's mean charges of an element differed by 0.01 e in the median, and by about 0.3 e at most, in perchlorates, where our DFT code's match a calculation with all the electrons."}, "notes": ["Sites are numbered by element in the order of the structure's list, and are given only where an element's atoms differ by 0.05 e or more.", "A Bader charge is not an oxidation state: in a salt it's usually smaller, and in an alloy it also counts how the atoms share the space.", "Our own script averages the atoms' charges, and gives any maximum of the density on a bond between two like atoms of a non-metal or metalloid to those atoms.", "Electrons between the atoms, as in an electride, count as an atom's unless the density has a maximum there.", "The values leave out spin–orbit coupling."], "values": {"mean_charges_e": {"Hf": 1.32, "Ir": -2.15, "In": -0.58}, "charges_of_unlike_sites_e": {"Hf1": 0.71, "Hf2": 1.29, "Hf3": 1.66, "In1": -0.45, "In2": -0.71}, "mean_basin_volumes_Å3": {"Hf": 15.9, "Ir": 24.6, "In": 23.5}}, "structure": {"cell": {"a": 7.605, "b": 17.437, "c": 3.358}, "sites": [["Hf", "2a", 0, 0, 0], ["Hf", "4g", 0.1404, 0.4197, 0], ["Hf", "4g", 0.2359, 0.7232, 0], ["Ir", "4h", 0.0531, 0.3071, 0.5], ["In", "4h", 0.0562, 0.8519, 0.5], ["In", "4h", 0.1979, 0.5663, 0.5]], "relaxed_in": "r²SCAN", "starting_structure": "a guess, made by putting other elements into another crystal's structure, and relaxing or resizing it with learned potentials"}, "ground_state": {"method": "r²SCAN", "program": "our DFT code", "energy_above_hull_meV_per_atom": 0, "magnetic_order": "none"}, "run_times": {"this_property": ["Our DFT code, r²SCAN single point with Bader charges (22 atoms, 200 k-points): 94 s on 16 vCPUs (Intel Xeon)."]}}